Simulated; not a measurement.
{"property": "nucleation of a metal on a surface: a small cluster, flat against heaped", "metal": "Pt", "atoms": 5, "substrate": "TiN(111), with a full layer of NH in the places of the next N", "series": ["Pt clusters on TiN(111), with a full layer of NH in the places of the next N, by the number of atoms", "Clusters of 5 atoms on TiN(111), with a full layer of NH in the places of the next N, by the metal", "Clusters of 5 Pt atoms, by the substrate"], "slab": "The slab was cut from the bulk crystal, with 7 atomic layers, of which 4 are Ti. The lowest 3 are held at the bulk's places. A held layer of O covers its back. Its cell has 120 atoms. The full, ordered layer is an idealised ending.", "method": "Plane-wave PAW DFT, with a dipole correction, a 3×3 k-mesh and 0.15 eV of Gaussian smearing, from which the energies are extrapolated to none. r²SCAN+rVV10 (cutoff 570 eV) chose the structures. RPBE (510 eV) and PBEsol (510 eV) relaxed those again wherever they give a value, with no wider search. All are on r²SCAN+rVV10's lattice. In the DFT code each final energy had a search for lower electronic states with collinear spins, which doesn't try every magnetic order. There is no spin–orbit, zero-point or thermal term, and no vibrations were calculated. The free atom is in each method's lowest state, which needn't be the real atom's.", "search": "The learned potentials PET-MAD-S v1.6.0 and PET-OMat-S v1.0.0 (with D3) and a third one relaxed 550 random, grown and altered starts, some of them as deep as the lone adatom, and any that split or came within 4.3 Å of its periodic image was dropped. r²SCAN+rVV10 at 450 eV on a 2×2 k-mesh shifted off Γ began to relax 41 of their low structures, and went on with 12, of which 7 had the full settings. A potential also chose some of the relaxations' steps, but every structure here ends on DFT's own forces (at most 0.06 eV/Å, or 0.08 in the other relaxed methods).", "definitions": "A cluster is heaped if an atom sits on top of others, or stands over 1.2 Å above one and clearly further from the slab, so an upright one counts. Any other is called flat, and can be tilted, puckered or even three-dimensional. Either may be a saddle. One under which a bond of the slab has parted counts apart, as reacted. Reactions, alloying and defects weren't searched for. But for their difference, the energies are of the lower of flat and heaped, and a positive binding is a gain.", "known_errors": "This method missed our own marks against measurements. In r²SCAN+rVV10, dimers' binding on metals had a median error of 47% (0.09 eV; always guessing the measured median gives 34%), too strong in 6 of 14, with the right sign in 10 of 11 changes over 0.1 eV. Lone atoms' binding, nearly all on metals, had a median error of 26% (0.53 eV; always guessing the measured median gives 15%), too strong in 21 of 26, with the right sign in 48 of 62 changes over 0.1 eV. Whether the flat cluster of six is the lower gave the observed wetting in 50 of 59 pairs, and wrongly said 'wets' in 9 and 'does not wet' in 0, while guessing that metals alone are wetted gets 50. No nitride, silica or passivated face was among these. A search of twice the effort from another seed, on 25 random pairs of this sort, ended over 0.1 eV lower for 8 of 129 structures and as much higher for 1 (by at most 1.2 eV, or 11% of that one's binding against free atoms). It found 6 forms that the first hadn't, and missed 3. With a denser mesh (and a metal one layer thicker) or a wider sheet, the binding per atom of 12 clusters of four against free atoms moved by at most 0.09 eV (2%). Heaped less flat moved by at most 0.11 eV (10% of its mean size), but for one case whose new search missed the lowest heap, by 2.0 eV.", "doubts": ["Some of these results are doubtful; see the notes after them."], "energies_eV": {"heaped less flat, for the whole cluster (positive if flat is lower)": {"r²SCAN+rVV10": -1.0, "RPBE": -0.55, "PBEsol": -1.59}, "binding per atom, against lone adatoms": {"r²SCAN+rVV10": 1.62, "RPBE": 1.57, "PBEsol": 1.56}, "binding of the last atom, against a lone adatom": {"r²SCAN+rVV10": 2.37, "RPBE": 2.69, "PBEsol": 1.96}, "energy per atom over the bulk metal": {"r²SCAN+rVV10": 2.28, "RPBE": 1.82, "PBEsol": 2.21}, "binding per atom, against free atoms": {"r²SCAN+rVV10": 3.83, "RPBE": 3.01, "PBEsol": 4.2}, "binding against two clusters, of 3 and 2 atoms": {"r²SCAN+rVV10": 2.67, "RPBE": 2.24, "PBEsol": 3.03}}, "agreement_on_the_sign": {"heaped less flat, for the whole cluster (positive if flat is lower)": "all 3 methods agree", "binding per atom, against lone adatoms": "all 3 methods agree"}, "reacted_over_the_lowest_intact_in_r²SCAN+rVV10_eV": -1.02, "structures_in_r²SCAN+rVV10": {"surface_cell_ang": [[10.35, 0.0], [-5.17, 8.96]], "flat": {"shape": "planar", "raised_atoms": 0, "distances_between_neighbours_ang": [2.4, 2.44, 2.49, 2.49, 2.54, 2.54], "each_atom's_nearest_in_the_slab_ang": ["H 1.99", "H 2.07", "H 1.81", "H 2.05", "H 2.01"], "heights_over_the_clean_slab's_highest_atom_but_H_ang": [2.97, 3.01, 2.93, 2.97, 3.06], "largest_move_of_a_slab_atom_but_H_ang": 0.06, "bader_charge_e": -0.78, "atoms'_Hirshfeld_moments_muB": [-0.1, 0.2, 0.0, -0.1, 0.2], "moment_of_the_cell_muB": 0.0, "work_function_eV": 5.08, "binding_within_the_cluster_lifted_off_and_frozen_eV": 15.05, "binding_of_that_frozen_cluster_to_the_slab_eV": 3.08, "distance_to_its_periodic_image_ang": 5.5, "atoms_from_its_middle_ang": ["Pt 0.80 1.03 -0.02", "Pt -1.61 1.65 0.03", "Pt 2.71 -0.65 -0.06", "Pt 0.26 -1.30 -0.02", "Pt -2.17 -0.72 0.07"], "nearest_slab_atoms_ang": ["H 2.86 -0.68 -1.86", "H 0.45 0.84 -1.97", "H -2.20 -0.71 -1.94", "H 0.37 -1.97 -1.96", "H -2.07 2.12 -1.93", "N 2.95 -0.70 -3.02", "H 2.86 2.15 -1.98", "N 0.37 0.79 -3.04", "N -2.21 -0.71 -3.02", "N 0.37 -2.20 -3.01", "N -2.21 2.27 -3.00", "H 0.35 3.66 -1.98"]}, "heaped": {"shape": "three-dimensional", "raised_atoms": 3, "distances_between_neighbours_ang": [2.44, 2.47, 2.47, 2.48, 2.49, 2.53], "each_atom's_nearest_in_the_slab_ang": ["H 2.65", "N 2.13, N 2.16, H 2.30, H 2.40, H 2.40", "H 2.85, H 3.23", "H 2.07, N 2.15, N 2.21, H 2.32, H 2.36", "H 3.03, H 3.13"], "heights_over_the_clean_slab's_highest_atom_but_H_ang": [3.39, 1.57, 3.3, 1.62, 3.62], "largest_move_of_a_slab_atom_but_H_ang": 0.18, "bader_charge_e": -0.22, "atoms'_Hirshfeld_moments_muB": [0.0, 0.0, 0.0, 0.0, 0.0], "moment_of_the_cell_muB": 0.0, "work_function_eV": 4.84, "binding_within_the_cluster_lifted_off_and_frozen_eV": 14.44, "binding_of_that_frozen_cluster_to_the_slab_eV": 4.69, "distance_to_its_periodic_image_ang": 5.5, "atoms_from_its_middle_ang": ["Pt -2.56 -0.31 0.69", "Pt -1.13 -1.18 -1.13", "Pt -0.14 0.27 0.60", "Pt 1.51 1.18 -1.08", "Pt 2.31 0.03 0.92"], "nearest_slab_atoms_ang": ["H 1.00 -0.68 -1.83", "N -2.19 -2.34 -2.57", "N 0.40 2.24 -2.59", "N 0.40 -0.97 -2.64", "N 3.04 0.75 -2.62", "H 3.57 0.42 -1.81", "H -0.25 2.55 -1.86", "H -2.75 -2.79 -1.85", "H -2.34 0.81 -1.70", "Ti -1.36 -0.78 -3.67", "Ti 1.24 0.69 -3.70", "N -2.26 0.79 -2.72", "H 2.97 3.60 -1.70", "H 0.34 -3.67 -1.72", "H -4.64 -0.79 -1.69", "N 2.98 3.71 -2.71"]}, "reacted": {"shape": "planar", "distances_between_neighbours_ang": [2.43, 2.44, 2.47, 2.54, 2.54, 2.56], "each_atom's_nearest_in_the_slab_ang": ["H 1.83", "H 3.21", "H 1.72, N 1.99", "H 2.05, N 2.10", "N 2.07, H 2.32, H 2.36"], "heights_over_the_clean_slab's_highest_atom_but_H_ang": [3.6, 3.87, 1.94, 1.87, 1.78], "slab_bonds_parted": {"H–N": 1}, "largest_move_of_a_slab_atom_but_H_ang": 0.22, "bader_charge_e": 0.03, "atoms'_Hirshfeld_moments_muB": [0.3, 0.3, 0.1, 0.0, 0.0], "moment_of_the_cell_muB": 0.8, "work_function_eV": 4.87, "distance_to_its_periodic_image_ang": 5.6, "atoms_from_its_middle_ang": ["Pt 0.87 0.38 0.99", "Pt -1.40 1.22 1.26", "Pt 2.58 -0.55 -0.67", "Pt -2.16 0.04 -0.74", "Pt 0.11 -1.10 -0.83"], "nearest_slab_atoms_ang": ["H 2.53 -0.38 1.04", "N 2.46 -0.72 -2.65", "H -3.29 -1.32 -1.78", "N -0.25 -2.27 -2.50", "N -2.85 -0.77 -2.55", "H -0.36 -3.10 -1.90", "H -0.07 1.10 -1.66", "H -2.79 2.44 -1.59", "Ti 0.68 -0.72 -3.48", "N -0.15 0.93 -2.66", "Ti -1.94 0.77 -3.47", "H 2.32 2.26 -1.62", "H 4.90 -2.15 -1.61", "H 5.09 0.76 -1.61", "N -2.81 2.34 -2.60", "H 2.36 -3.59 -1.62", "Ti 3.25 0.79 -3.61", "N 5.00 0.80 -2.62"]}}, "lone_adatom": {"binding_against_the_free_atom_eV": {"r²SCAN+rVV10": 2.21, "RPBE": 1.44, "PBEsol": 2.65}, "in_r²SCAN+rVV10": {"each_atom's_nearest_in_the_slab_ang": ["N 1.94"], "heights_over_the_clean_slab's_highest_atom_but_H_ang": [1.87], "largest_move_of_a_slab_atom_but_H_ang": 0.17, "bader_charge_e": -0.23, "atoms'_Hirshfeld_moments_muB": [0.0], "moment_of_the_cell_muB": 0.0, "work_function_eV": 3.42}}, "free_atom's_unpaired_electrons": {"r²SCAN+rVV10": 2.0, "RPBE": 2.0, "PBEsol": 2.0}, "bulk_metal_cohesive_energy_eV": {"r²SCAN+rVV10": 6.11, "RPBE": 4.83, "PBEsol": 6.41}, "clean_slab_in_r²SCAN+rVV10": {"work_function_eV": 2.51}, "other_runs": "Those of the lone adatom, the clean slab and the other references are in this pair's record of two atoms, and each smaller cluster's in its own.", "notes_on_the_results": {"doubts": ["The flat cluster rests on top of the surface's caps, 1.4 Å higher than the foot of the heaped one, which reaches between them, so heaped less flat isn't a preference of shape. Starts at the lone adatom's depth left no lower intact flat one, though a flat one between them may have been missed.", "With 5 Pt a learned potential gave a lower structure that came too near its periodic image, such as an endless chain, so a larger cell may hold a lower and longer shape.", "With 1, 2, 3, 4 and 5 Pt a reacted structure lies lower in r²SCAN+rVV10, so the intact ones that the energies use are only metastable.", "The program questioned the state or energy of the free atom in PBEsol (fractionally_occupied_shell)."]}, "run_times": ["relaxations with a learned potential, and not DFT, 5 runs (125 atoms): 2 to 23 s each on one shared H100.", "search for a cluster's structures on the learned potential PET-MAD-S v1.6.0 (125 atoms): 812 s on 8 vCPUs (AMD EPYC).", "search for a cluster's structures on the learned potential PET-OMat-S v1.0.0 (125 atoms): 752 s on 8 vCPUs (AMD EPYC).", "r²SCAN+rVV10 points of a first look at a cluster, in the DFT code, 10 runs (125 atoms): 80 to 219 s each on 8 vCPUs (AMD EPYC, AMD EPYC 9755, Intel Xeon).", "r²SCAN+rVV10 points of a first look at a cluster (first steps chosen on PET-OMat-S v1.0.0, corrected to them), in the DFT code, 12 runs (125 atoms): 81 to 269 s each on 8 vCPUs (AMD EPYC, AMD EPYC 9755, Intel Xeon).", "r²SCAN+rVV10 points of a first look at a cluster (first steps chosen on PET-MAD-S v1.6.0, corrected to them), in the DFT code, 6 runs (125 atoms): 100 to 230 s each on 8 vCPUs (AMD EPYC, Intel Xeon).", "r²SCAN+rVV10 points that relax a cluster (first steps chosen on PET-OMat-S v1.0.0, corrected to them), in the DFT code, 5 runs (125 atoms): 161 to 1,337 s each on 8 vCPUs (AMD EPYC, AMD EPYC 9755, Intel Xeon).", "r²SCAN+rVV10 points that relax a cluster (first steps chosen on PET-MAD-S v1.6.0, corrected to them), in the DFT code (125 atoms): 147 s on 8 vCPUs (AMD EPYC).", "r²SCAN+rVV10 points that relax a cluster, with the search for lower states (first steps chosen on PET-OMat-S v1.0.0, corrected to them), in the DFT code, 3 runs (125 atoms): 1,840 to 4,796 s each on 32 vCPUs (AMD EPYC, AMD EPYC 9755, Intel Xeon).", "r²SCAN+rVV10 points that relax a cluster, with the search for lower states (first steps chosen on PET-MAD-S v1.6.0, corrected to them), in the DFT code, 3 runs (125 atoms): 561 to 3,327 s each on 32 vCPUs (AMD EPYC, AMD EPYC 9755).", "search for a cluster's structures at the lone adatom's depth, on the learned potential PET-MAD-S v1.6.0, 3 runs (125 atoms): 147 to 420 s each on 16 vCPUs (AMD EPYC, Intel Xeon).", "search for a cluster's structures at the lone adatom's depth, on the learned potential PET-OMat-S v1.0.0, 3 runs (125 atoms): 176 to 267 s each on 16 vCPUs (AMD EPYC, Intel Xeon).", "r²SCAN+rVV10 points of a first look at a cluster (first steps chosen on PET-MAD-S v1.6.0, corrected to them), in the DFT code, 5 runs (125 atoms): 18 to 34 s each on one H100.", "r²SCAN+rVV10 points of a first look at a cluster (first steps chosen on PET-OMat-S v1.0.0, corrected to them), in the DFT code, 8 runs (125 atoms): 18 to 29 s each on one H100.", "r²SCAN+rVV10 points that relax a cluster (first steps chosen on PET-OMat-S v1.0.0, corrected to them), in the DFT code (125 atoms): 66 s on one H100.", "r²SCAN+rVV10 points that relax a cluster, with the search for lower states (first steps chosen on PET-OMat-S v1.0.0, corrected to them), in the DFT code (125 atoms): 188 s on one H100.", "RPBE points that relax a cluster, with the search for lower states (first steps chosen on PET-OMat-S v1.0.0, corrected to them), in the DFT code (125 atoms): 3,083 s on 32 vCPUs (AMD EPYC 9755).", "PBEsol points that relax a cluster, with the search for lower states (first steps chosen on PET-OMat-S v1.0.0, corrected to them), in the DFT code (125 atoms): 668 s on 32 vCPUs (Intel Xeon).", "r²SCAN+rVV10 single points of a cluster lifted off its slab, with the search for lower states, in the DFT code, 2 runs (5 atoms): 575 to 947 s each on 8 vCPUs (AMD EPYC 9755, Intel Xeon).", "RPBE points that relax a cluster, with the search for lower states (first steps chosen on PET-MAD-S v1.6.0, corrected to them), in the DFT code (125 atoms): 630 s on 32 vCPUs (Intel Xeon).", "PBEsol points that relax a cluster, with the search for lower states (first steps chosen on PET-MAD-S v1.6.0, corrected to them), in the DFT code (125 atoms): 309 s on 32 vCPUs (Intel Xeon)."]}